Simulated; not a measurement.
{"formula": "Sc5Sn2Bi", "space_group": "I4/mcm", "property": "plasma frequency and Fermi velocity", "method": {"name": "r²SCAN", "program": "The DFT code and BoltzTraP2 26.3.1", "known_error": "In our tests on 28 metals, its plasma frequencies missed the measured ones by 13% in the median and were mostly too high, most of all in the magnets Fe and FeSn, at 1.7 and 2.6 times the measured."}, "notes": ["BoltzTraP2 interpolated the bands from 380 irreducible k-points. The sums over the Fermi surface are at 300 K, without spin–orbit coupling. The plasma frequency is Drude's, unscreened. All electrons are taken to have one mean free path λ, which isn't calculated. Correlations that make electrons heavier are left out.", "These are the figures of the magnetic order that is given, and can change much with that order.", "The remaining notes are on the crystal's structure and ground state.", "r²SCAN can give a metal moments that are too large, or that the real one lacks, and can choose the wrong order."], "structure": {"cell": {"a": 7.657, "c": 13.054}, "sites": [["Sc", "4c", 0, 0, 0], ["Sc", "16l", 0.1551, 0.6551, 0.1509], ["Sn", "8h", 0.3546, 0.8546, 0], ["Bi", "4a", 0, 0, 0.25]], "relaxed_in": "r²SCAN", "starting_structure": "a guess, made by putting other elements into a known structure and scaling its cell"}, "values": {"plasma_frequency_eV": 2.07, "rms_fermi_velocity_1e5_m_per_s": 2.21, "resistivity_times_mean_free_path_1e-16_ohm_m2": 28.1, "lowest_plasma_frequency_eV": 1.7, "highest_plasma_frequency_eV": 2.23, "resistivity_times_mean_free_path_along_best_axis_1e-16_ohm_m2": 25.6, "resistivity_times_mean_free_path_along_worst_axis_1e-16_ohm_m2": 35.1, "spin_polarisation_of_current_percent": 20}, "ground_state": {"method": "r²SCAN", "program": "dft", "energy_above_hull_meV_per_atom": 75, "magnetic_order": "ferromagnetic"}, "notes_on_the_results": {"notes": ["The plasma frequency is 2.23 eV in the ab plane and 1.70 along c, with a root mean square of 2.07.", "The resistivity times λ is 25.6 × 10⁻¹⁶ Ω m² in the ab plane and 35.1 along c, with a harmonic mean of 28.1.", "The mean plasma frequency is 1.60 eV for the majority spin and 1.31 eV for the minority spin, which add in squares. In these sums the two spins have 0.66 and 0.14 states per eV and atom, with root-mean-square velocities of 1.88 and 3.35 × 10⁵ m/s. With one relaxation time, the current's spin polarisation is 20%, in favour of the majority spin."]}, "run_times": {"this_property": ["r²SCAN single point with band energies, 7 runs (16 atoms, 256 k-points, spin-polarised): from 43 s (bands at 27 k-points) to 3.6 min (bands at 320 k-points) on 16 vCPUs (Intel Xeon), summing to 13 min.", "BoltzTraP2, band interpolation and Boltzmann transport, 4 runs (16 atoms, 19 bands): from 3 s (27 irreducible k-points) to 4 s (380 irreducible k-points) on 4 vCPUs (AMD EPYC), summing to 13 s.", "Together these used 3.5 vCPU-hours."]}}